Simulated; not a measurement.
{"series": "Diffusion of Mo along the Σ5 (210)[001] symmetric tilt boundary of metals", "what_changes": "the host", "about": "These values are gathered from the members' own records, and the series may have further members that aren't given here. A pair of members is compared in the methods that have both. The methods disagree on it if two put it in opposite orders, each by more than any stated margin, and it's otherwise too close to tell if one is within that margin. Signs are counted likewise. A percentage is null where the mean size is within the margin. Agreement between methods doesn't show that they're right.", "quantities": [{"quantity": "activation energy in the easiest direction, in eV", "methods_and_checks": ["r²SCAN forms and saddles in the DFT code, from a learned potential's search, with the other methods as single points on those structures, scaled to their own lattices. They're at 0 K, with one defect in a small periodic cell. Each activation energy counts from the lowest state in its own cell, so a boundary that binds the mover can have a higher one than the crystal and still carry more. H, B, C, N and O were made to travel only as interstitials. This sort missed its lab check, of activation energies in metals. Differences between guests in one metal were off by 0.41 eV, or 148% of their measured size. Differences between metals' self-diffusion were off by 0.50 eV, or 54% of their measured size. Most guests' measurements are of the triple product, which includes segregation, and were compared with the route's top over the guest in the perfect crystal. The median of three of our higher-energy boundaries stood for a polycrystal. Each was taken in its easiest direction, though a real polycrystal needs the harder ones too."], "members": [{"member": "Cu (fcc)", "note": "For Mo as an interstitial, or on a site beside an interstitial Cu atom, at the boundary: at its highest point in either direction the two sides have sheared by 0.4 Å, which one defect couldn't do to a wide boundary, so that barrier may depend on the cell's width.", "r²SCAN": 1.1, "PBEsol": 1.06, "RPBE": 0.86}, {"member": "Rh (fcc)", "r²SCAN": 2.13, "PBEsol": 2.33, "RPBE": 1.95}, {"member": "W (bcc)", "note": "For Mo in place of W, with one W vacancy, at the boundary: in this narrow cell it can travel through its periodic image, by a closed row of displaced atoms or by leaving a part of itself behind, which is no lone defect's route. Such forms, and the hops whose proposed paths do so, were set aside. For Mo as an interstitial, or on a site beside an interstitial W atom, at the boundary: in this narrow cell it can travel through its periodic image, by a closed row of displaced atoms or by leaving a part of itself behind, which is no lone defect's route. Such forms, and the hops whose proposed paths do so, were set aside. ", "r²SCAN": 3.11, "PBEsol": 3.08, "RPBE": 2.94}, {"member": "Ir (fcc)", "r²SCAN": 2.94, "PBEsol": 3.1, "RPBE": 2.7}], "agreement": {"margin": 0.05, "all methods": {"on_each_member's_sign": {"agree": 4, "disagree": 0}, "on_each_pair's_order": {"agree": 5, "disagree": 0, "too_close_to_tell": 1}}, "PBEsol against r²SCAN": {"on_each_member's_sign": {"agree": 4, "disagree": 0}, "on_each_pair's_order": {"agree": 5, "disagree": 0, "too_close_to_tell": 1}, "mean_difference": 0.0725, "mean_absolute_difference_as_percent_of_the_mean_size": 4.6, "mean_absolute_difference_in_changes_between_members_as_percent_of_their_mean_size": 13.3}, "RPBE against r²SCAN": {"on_each_member's_sign": {"agree": 4, "disagree": 0}, "on_each_pair's_order": {"agree": 6, "disagree": 0}, "mean_difference": -0.207, "mean_absolute_difference_as_percent_of_the_mean_size": 8.9, "mean_absolute_difference_in_changes_between_members_as_percent_of_their_mean_size": 3.9}}}, {"quantity": "segregation energy of the lowest state, in eV (negative where it's bound)", "methods_and_checks": ["r²SCAN forms and saddles in the DFT code, from a learned potential's search, with the other methods as single points on those structures, scaled to their own lattices. They're at 0 K, with one defect in a small periodic cell. Each activation energy counts from the lowest state in its own cell, so a boundary that binds the mover can have a higher one than the crystal and still carry more. H, B, C, N and O were made to travel only as interstitials. This sort missed its lab check, of activation energies in metals. Differences between guests in one metal were off by 0.41 eV, or 148% of their measured size. Differences between metals' self-diffusion were off by 0.50 eV, or 54% of their measured size. Most guests' measurements are of the triple product, which includes segregation, and were compared with the route's top over the guest in the perfect crystal. The median of three of our higher-energy boundaries stood for a polycrystal. Each was taken in its easiest direction, though a real polycrystal needs the harder ones too."], "members": [{"member": "Cu (fcc)", "note": "For Mo as an interstitial, or on a site beside an interstitial Cu atom, at the boundary: at its highest point in either direction the two sides have sheared by 0.4 Å, which one defect couldn't do to a wide boundary, so that barrier may depend on the cell's width.", "r²SCAN": -0.39, "PBEsol": -0.35, "RPBE": -0.2}, {"member": "Rh (fcc)", "r²SCAN": -0.06, "PBEsol": -0.07, "RPBE": -0.05}, {"member": "W (bcc)", "note": "For Mo in place of W, with one W vacancy, at the boundary: in this narrow cell it can travel through its periodic image, by a closed row of displaced atoms or by leaving a part of itself behind, which is no lone defect's route. Such forms, and the hops whose proposed paths do so, were set aside. For Mo as an interstitial, or on a site beside an interstitial W atom, at the boundary: in this narrow cell it can travel through its periodic image, by a closed row of displaced atoms or by leaving a part of itself behind, which is no lone defect's route. Such forms, and the hops whose proposed paths do so, were set aside. ", "r²SCAN": -0.23, "PBEsol": -0.21, "RPBE": -0.2}, {"member": "Ir (fcc)", "r²SCAN": -0.09, "PBEsol": -0.1, "RPBE": -0.08}], "agreement": {"margin": 0.05, "all methods": {"on_each_member's_sign": {"agree": 3, "disagree": 0, "too_close_to_tell": 1}, "on_each_pair's_order": {"agree": 4, "disagree": 0, "too_close_to_tell": 2}}, "PBEsol against r²SCAN": {"on_each_member's_sign": {"agree": 4, "disagree": 0}, "on_each_pair's_order": {"agree": 5, "disagree": 0, "too_close_to_tell": 1}, "mean_difference": 0.01, "mean_absolute_difference_as_percent_of_the_mean_size": 10.4, "mean_absolute_difference_in_changes_between_members_as_percent_of_their_mean_size": 15.9}, "RPBE against r²SCAN": {"on_each_member's_sign": {"agree": 3, "disagree": 0, "too_close_to_tell": 1}, "on_each_pair's_order": {"agree": 4, "disagree": 0, "too_close_to_tell": 2}, "mean_difference": 0.06, "mean_absolute_difference_as_percent_of_the_mean_size": 31.2, "mean_absolute_difference_in_changes_between_members_as_percent_of_their_mean_size": 49.6}}}, {"quantity": "activation energy in the easiest direction less the perfect crystal's, in eV", "methods_and_checks": ["r²SCAN forms and saddles in the DFT code, from a learned potential's search, with the other methods as single points on those structures, scaled to their own lattices. They're at 0 K, with one defect in a small periodic cell. Each activation energy counts from the lowest state in its own cell, so a boundary that binds the mover can have a higher one than the crystal and still carry more. H, B, C, N and O were made to travel only as interstitials. This sort missed its lab check, of activation energies in metals. Differences between guests in one metal were off by 0.41 eV, or 148% of their measured size. Differences between metals' self-diffusion were off by 0.50 eV, or 54% of their measured size. Most guests' measurements are of the triple product, which includes segregation, and were compared with the route's top over the guest in the perfect crystal. The median of three of our higher-energy boundaries stood for a polycrystal. Each was taken in its easiest direction, though a real polycrystal needs the harder ones too."], "members": [{"member": "Cu (fcc)", "note": "For Mo as an interstitial, or on a site beside an interstitial Cu atom, at the boundary: at its highest point in either direction the two sides have sheared by 0.4 Å, which one defect couldn't do to a wide boundary, so that barrier may depend on the cell's width.", "r²SCAN": -0.88, "PBEsol": -1.12, "RPBE": -1.01}, {"member": "Rh (fcc)", "r²SCAN": -1.8, "PBEsol": -1.9, "RPBE": -1.74}, {"member": "W (bcc)", "note": "For Mo in place of W, with one W vacancy, at the boundary: in this narrow cell it can travel through its periodic image, by a closed row of displaced atoms or by leaving a part of itself behind, which is no lone defect's route. Such forms, and the hops whose proposed paths do so, were set aside. For Mo as an interstitial, or on a site beside an interstitial W atom, at the boundary: in this narrow cell it can travel through its periodic image, by a closed row of displaced atoms or by leaving a part of itself behind, which is no lone defect's route. Such forms, and the hops whose proposed paths do so, were set aside. ", "r²SCAN": -2.32, "PBEsol": -2.02, "RPBE": -1.88}, {"member": "Ir (fcc)", "r²SCAN": -1.7, "PBEsol": -1.86, "RPBE": -1.67}], "agreement": {"margin": 0.05, "all methods": {"on_each_member's_sign": {"agree": 4, "disagree": 0}, "on_each_pair's_order": {"agree": 5, "disagree": 0, "too_close_to_tell": 1}}, "PBEsol against r²SCAN": {"on_each_member's_sign": {"agree": 4, "disagree": 0}, "on_each_pair's_order": {"agree": 5, "disagree": 0, "too_close_to_tell": 1}, "mean_difference": -0.05, "mean_absolute_difference_as_percent_of_the_mean_size": 11.9, "mean_absolute_difference_in_changes_between_members_as_percent_of_their_mean_size": 38.0}, "RPBE against r²SCAN": {"on_each_member's_sign": {"agree": 4, "disagree": 0}, "on_each_pair's_order": {"agree": 6, "disagree": 0}, "mean_difference": 0.1, "mean_absolute_difference_as_percent_of_the_mean_size": 9.9, "mean_absolute_difference_in_changes_between_members_as_percent_of_their_mean_size": 39.4}}}, {"quantity": "activation energy of that mover's dilute flux in the easiest direction less the perfect crystal's, in eV (with the segregation energy counted)", "methods_and_checks": ["r²SCAN forms and saddles in the DFT code, from a learned potential's search, with the other methods as single points on those structures, scaled to their own lattices. They're at 0 K, with one defect in a small periodic cell. Each activation energy counts from the lowest state in its own cell, so a boundary that binds the mover can have a higher one than the crystal and still carry more. H, B, C, N and O were made to travel only as interstitials. This sort missed its lab check, of activation energies in metals. Differences between guests in one metal were off by 0.41 eV, or 148% of their measured size. Differences between metals' self-diffusion were off by 0.50 eV, or 54% of their measured size. Most guests' measurements are of the triple product, which includes segregation, and were compared with the route's top over the guest in the perfect crystal. The median of three of our higher-energy boundaries stood for a polycrystal. Each was taken in its easiest direction, though a real polycrystal needs the harder ones too."], "members": [{"member": "Cu (fcc)", "note": "For Mo as an interstitial, or on a site beside an interstitial Cu atom, at the boundary: at its highest point in either direction the two sides have sheared by 0.4 Å, which one defect couldn't do to a wide boundary, so that barrier may depend on the cell's width.", "r²SCAN": -1.27, "PBEsol": -1.47, "RPBE": -1.22}, {"member": "Rh (fcc)", "r²SCAN": -1.86, "PBEsol": -1.97, "RPBE": -1.79}, {"member": "W (bcc)", "note": "For Mo in place of W, with one W vacancy, at the boundary: in this narrow cell it can travel through its periodic image, by a closed row of displaced atoms or by leaving a part of itself behind, which is no lone defect's route. Such forms, and the hops whose proposed paths do so, were set aside. For Mo as an interstitial, or on a site beside an interstitial W atom, at the boundary: in this narrow cell it can travel through its periodic image, by a closed row of displaced atoms or by leaving a part of itself behind, which is no lone defect's route. Such forms, and the hops whose proposed paths do so, were set aside. ", "r²SCAN": -2.54, "PBEsol": -2.22, "RPBE": -2.08}, {"member": "Ir (fcc)", "r²SCAN": -1.79, "PBEsol": -1.95, "RPBE": -1.75}], "agreement": {"margin": 0.05, "all methods": {"on_each_member's_sign": {"agree": 4, "disagree": 0}, "on_each_pair's_order": {"agree": 5, "disagree": 0, "too_close_to_tell": 1}}, "PBEsol against r²SCAN": {"on_each_member's_sign": {"agree": 4, "disagree": 0}, "on_each_pair's_order": {"agree": 5, "disagree": 0, "too_close_to_tell": 1}, "mean_difference": -0.0375, "mean_absolute_difference_as_percent_of_the_mean_size": 10.6, "mean_absolute_difference_in_changes_between_members_as_percent_of_their_mean_size": 41.5}, "RPBE against r²SCAN": {"on_each_member's_sign": {"agree": 4, "disagree": 0}, "on_each_pair's_order": {"agree": 5, "disagree": 0, "too_close_to_tell": 1}, "mean_difference": 0.155, "mean_absolute_difference_as_percent_of_the_mean_size": 8.3, "mean_absolute_difference_in_changes_between_members_as_percent_of_their_mean_size": 33.0}}}]}